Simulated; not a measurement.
{"title": "W dissolved in ordered TiTaN₂", "series": ["Guests in ordered TiTaN₂, between the sites", "Guests in ordered TiTaN₂, on the Ta site", "Guests in ordered TiTaN₂, on the Ti site", "W in conducting nitrides, between the sites", "W in conducting nitrides, on a metal's site"], "method": "Plane-wave PAW DFT in our DFT code, in a neutral periodic cell of the ideal crystal, of fixed size, at 0 K, with no zero-point energy or spin–orbit coupling. The learned potential PET-OMat-S 1.0 proposed starting structures, and gives none of the values. r²SCAN relaxed them with quicker settings: a 2×2×2 k-mesh, a smearing of 0.2 eV, coarser grids, larger cores for a host's late metals, and plane waves that fade out around 390 eV. r²SCAN's energies are single points at those structures, on a 6×6×6 mesh (interpolated from a coarser one) with that cutoff at 510 eV and a search for lower electronic and magnetic states, and are extrapolated from a smearing of 0.1 eV to none. PBEsol, RPBE and optB86b-vdW gave single points on the coarse mesh, with spin only where r²SCAN has moments and with those structures stretched to each one's own lattice, and take r²SCAN's correction for the mesh. Tantalum has 13 valence electrons.", "definitions": "A solution energy is that of putting one guest atom in the crystal, and is positive where that costs energy. The guest comes from body-centred cubic W. A removed host atom joins its own pure element (hexagonal close-packed Ti; body-centred cubic Ta; N₂ gas), so energies for different sites aren't for one equilibrium. A relaxation volume is by how much the defect would swell the crystal at a fixed shape (which the bulk modulus also assumes), from the cell's pressure. The strain energy is roughly what that swelling would take off the solution energy, and hasn't been taken off.", "known_errors": "These solution energies haven't been checked against measurements. In tests, a final mesh 1.6 times as dense moved 9 solution energies by 0.03 eV on average (0.9% of their size, and 0.06 eV at most). Cells of twice the size moved 15 solution energies by 0.05 eV on average (1.4% of their size, and 0.19 eV at most). VASP in our DFT code's place moved 9 solution energies by 0.01 eV on average (0.3% of their size, and 0.03 eV at most).", "host": {"name": "ordered TiTaN₂", "structure": "rock salt with its two metals in the γ-LiFeO₂ order, as a model of the random alloy", "space_group": "I4_1/amd (141)", "r²SCAN lattice constants, Å": [4.319, 4.319, 8.647], "r²SCAN bulk modulus, GPa": 322, "supercell": "128 sites, at least 12.22 Å from their images", "formation energy, eV per atom": {"r²SCAN": -1.5, "PBEsol": -1.53, "RPBE": -1.12, "optB86b-vdW": -1.53}, "r²SCAN mean Bader charges, e": {"Ti": 1.74, "Ta": 2.06, "N": -1.9}}, "sites": {"on the Ti site": {"solution energy, eV": {"against pure Ti": {"r²SCAN": 3.79, "PBEsol": 4.08, "RPBE": 3.77, "optB86b-vdW": 3.96}}, "agreement": "r²SCAN, PBEsol, RPBE and optB86b-vdW put it from 3.77 to 4.08 eV, a spread of 8% of r²SCAN's value.", "in r²SCAN": {"guest's nearest atoms' distances, Å": {"N": [2.17, 2.17, 2.18, 2.2, 2.22, 2.25], "Ta": [2.74, 2.77]}, "guest's Bader charge, e": 1.4, "guest's Bader volume, Å³": 12.0, "guest's moment, μB": 0.0, "relaxation volume, Å³": 3.3, "those distances in the perfect crystal, Å": {"N": [2.14, 2.14, 2.16, 2.16, 2.16, 2.16]}, "guest's distance from the site, Å": 0.23, "largest move of a host atom, Å": 0.21, "strain energy of the fixed cell, eV": 0.01, "atoms around the guest (x y z from it, Å)": "N 0.15 0.24 -2.15; N -2.15 0.29 0.01; N 0.15 -2.17 0.17; N 0.16 0.19 2.19; N 2.21 0.16 0.08; N 0.12 2.25 0.05; Ta -1.97 -1.91 0.09; Ta 0.13 -1.91 -1.99; Ti -1.99 0.15 -2.04; Ta -2.00 0.10 2.14; Ti 0.14 -2.00 2.25; Ta 2.28 -2.00 0.04; Ti 2.32 0.22 -2.09; Ta -2.05 2.45 0.14; Ta 0.14 2.39 -2.15; Ta 2.33 0.23 2.30; Ti 0.09 2.41 2.24; Ta 2.34 2.34 0.05"}}, "on the Ta site": {"solution energy, eV": {"against pure Ta": {"r²SCAN": 1.98, "PBEsol": 2.35, "RPBE": 2.08, "optB86b-vdW": 2.21}}, "agreement": "r²SCAN, PBEsol, RPBE and optB86b-vdW put it from 1.98 to 2.35 eV, a spread of 19% of r²SCAN's value.", "in r²SCAN": {"guest's nearest atoms' distances, Å": {"N": [2.15, 2.16, 2.18, 2.21, 2.21, 2.24], "Ta": [2.76], "Ti": [2.78]}, "guest's Bader charge, e": 1.46, "guest's Bader volume, Å³": 12.1, "guest's moment, μB": 0.0, "relaxation volume, Å³": 0.8, "those distances in the perfect crystal, Å": {"N": [2.16, 2.16, 2.16, 2.16, 2.19, 2.19]}, "guest's distance from the site, Å": 0.18, "largest move of a host atom, Å": 0.13, "strain energy of the fixed cell, eV": 0.0, "atoms around the guest (x y z from it, Å)": "N 0.11 -2.14 -0.18; N -2.15 0.19 -0.08; N 0.12 0.18 2.17; N 2.20 0.18 -0.10; N 0.08 2.21 -0.11; N 0.09 0.15 -2.23; Ta 0.07 -1.92 1.98; Ti -1.99 -1.94 -0.11; Ti -2.00 0.15 2.00; Ti 2.22 -1.98 -0.07; Ti 2.25 0.12 1.99; Ta -2.04 0.08 -2.24; Ta 0.06 2.28 2.02; Ti 0.05 -2.03 -2.29; Ti -2.07 2.34 -0.15; Ta 2.23 0.09 -2.25; Ti 0.08 2.39 -2.20; Ti 2.24 2.36 -0.13"}}, "added, as an interstitial": {"solution energy, eV": {"r²SCAN": 9.06, "PBEsol": 9.85, "RPBE": 8.98, "optB86b-vdW": 9.42}, "agreement": "r²SCAN, PBEsol, RPBE and optB86b-vdW put it from 8.98 to 9.85 eV, a spread of 10% of r²SCAN's value.", "in r²SCAN": {"form": "The guest lies off the sites, 1.02 Å from the nearest. Empty or shared site: Ti (1.0 Å from the guest). An atom of Ti (2.3 Å from the guest) lies off the sites, 1.95 Å from an atom of N.", "guest's nearest atoms' distances, Å": {"N": [2.0, 2.01, 2.04], "Ti": [2.26, 2.51], "Ta": [2.55, 2.56]}, "guest's Bader charge, e": 0.42, "guest's Bader volume, Å³": 13.6, "guest's moment, μB": 0.0, "relaxation volume, Å³": 25.9, "atoms around the guest (x y z from it, Å)": "N 0.56 -0.51 -1.85; N -1.89 -0.49 0.50; N 0.52 1.89 0.55; Ti 1.27 -1.31 1.32; Ti -1.73 -0.62 -1.72; Ta -1.72 1.76 0.69; Ta 0.69 1.77 -1.72; N -1.59 1.67 -1.62; Ta -1.40 -2.59 0.60; Ta 0.58 -2.61 -1.40; Ta -1.40 -0.59 2.61; Ti 2.63 -0.57 -1.37; Ti 0.57 1.43 2.61; Ta 2.62 1.42 0.59; N 0.71 -0.66 3.07; N 3.08 -0.70 0.71; N 0.72 -3.09 0.72", "strain energy of the fixed cell, eV": 0.52}}}, "run_times": ["r²SCAN relaxation of the perfect supercell, in our DFT code (128 atoms): 82 s on 16 vCPUs (AMD EPYC).", "r²SCAN single points at the full cutoff, on the fine mesh with a search for lower electronic states, and on the coarse mesh, in our DFT code, 7 runs (128 to 129 atoms): 625 to 967 s each on 32 vCPUs (AMD EPYC, Intel Xeon).", "single points in PBEsol, RPBE, optB86b-vdW, in our DFT code, 4 runs (128 to 129 atoms): 118 to 925 s each on 8 vCPUs (AMD EPYC).", "relaxations of a reference crystal or molecule in each functional, in our DFT code, 10 runs (1 to 8 atoms): 5 to 110 s each on 8 vCPUs (AMD EPYC).", "a search for single sites' forms with the learned potential PET-OMat-S 1.0, which only proposes structures, 2 runs (128 atoms): 175 to 180 s each on 4 vCPUs (AMD EPYC).", "r²SCAN relaxations of one site, in our DFT code, 2 runs (128 atoms): 362 to 492 s each on 8 vCPUs (AMD EPYC).", "a search for forms and paths with the learned potential PET-OMat-S 1.0, which only proposes structures (129 atoms): 1,037 s on 8 vCPUs (AMD EPYC).", "a stretch of the search for the lowest path, which is many r²SCAN relaxations and elastic bands, in our DFT code, 4 runs (129 atoms): 666 to 3,384 s each on 16 vCPUs (AMD EPYC).", "single points in HSE06, in our DFT code (129 atoms): 50 s on one H200."]}